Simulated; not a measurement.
{"formula": "BiMgO(PO4)", "space_group": "P2_1/c", "property": "Bader charges", "method": {"name": "r²SCAN, with Bader's analysis of the density", "program": "our DFT code", "known_error": "In our tests on over 100 crystals, our DFT code's and VASP's mean charges of an element differed by 0.01 e in the median, and by about 0.3 e at most, in perchlorates, where our DFT code's match a calculation with all the electrons."}, "notes": ["Sites are numbered by element in the order of the structure's list, and are given only where an element's atoms differ by 0.05 e or more.", "A Bader charge is not an oxidation state: in a salt it's usually smaller, and in an alloy it also counts how the atoms share the space.", "Our own script averages the atoms' charges, and gives any maximum of the density on a bond between two like atoms of a non-metal or metalloid to those atoms.", "The values leave out spin–orbit coupling.", "The remaining notes are on the crystal's structure and ground state.", "With spin–orbit coupling a gap in r²SCAN is usually too narrow, so it needn't be nearer the real one than the gap without."], "values": {"mean_charges_e": {"Bi": 2.0, "Mg": 1.78, "P": 3.88, "O": -1.53}, "charges_of_unlike_sites_e": {"O1": -1.6, "O2": -1.35, "O3": -1.57, "O4": -1.56, "O5": -1.57}, "mean_basin_volumes_Å3": {"Bi": 19.1, "Mg": 4.7, "P": 2.8, "O": 14.9}}, "structure": {"cell": {"a": 5.245, "b": 11.228, "c": 7.515, "beta": 113.67}, "sites": [["Bi", "4e", 0.0754, 0.0977, 0.1897], ["Mg", "4e", 0.4426, 0.084, 0.8141], ["P", "4e", 0.199, 0.6515, 0.9781], ["O", "4e", 0.1185, 0.1711, 0.6142], ["O", "4e", 0.2389, 0.025, 0.9846], ["O", "4e", 0.28, 0.5793, 0.1669], ["O", "4e", 0.2958, 0.5827, 0.838], ["O", "4e", 0.3304, 0.7233, 0.5178]], "relaxed_in": "r²SCAN", "starting_structure": "a guess, made by putting other elements into another crystal's structure, and relaxing or resizing it with learned potentials"}, "ground_state": {"method": "r²SCAN", "program": "our DFT code", "energy_above_hull_meV_per_atom": 0, "magnetic_order": "none"}, "notes_on_the_results": {"notes": ["The remaining notes are on the crystal's structure and ground state.", "Without spin–orbit coupling, a wide gap in r²SCAN of an oxide of Bi is typically within about 10% of the measured edge of absorption."]}, "run_times": {"this_property": ["Our DFT code, r²SCAN single point with Bader charges (32 atoms, 96 k-points): 41 s on 16 vCPUs (AMD EPYC)."]}}